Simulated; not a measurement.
{"formula": "Ra2CdRuO6", "space_group": "Fm-3m", "property": "plasma frequency and Fermi velocity", "method": {"name": "r²SCAN", "program": "The DFT code and BoltzTraP2 26.3.1", "known_error": "In our tests on 28 metals, its plasma frequencies missed the measured ones by 13% in the median and were mostly too high, most of all in the magnets Fe and FeSn, at 1.7 and 2.6 times the measured."}, "notes": ["BoltzTraP2 interpolated the bands from 554 irreducible k-points. The sums over the Fermi surface are at 300 K, without spin–orbit coupling, averaged over magnetic domains. The plasma frequency is Drude's, unscreened. All electrons are taken to have one mean free path λ, which isn't calculated. Correlations that make electrons heavier are left out.", "These are the figures of the magnetic order that is given, and can change much with that order.", "The remaining notes are on the crystal's structure and ground state.", "Nearly all the compounds of Ra from which the hull is built are copies of like elements' compounds, so a missing competing phase is likelier than usual.", "Without a U, r²SCAN can turn an insulating oxide or halide with moments into a metal.", "The magnetic orders were compared without spin–orbit coupling, which is strong on Ru, and can change which is lowest.", "r²SCAN can give a metal moments that are too large, or that the real one lacks, and can choose the wrong order."], "caution": "Some of these results are doubtful; see the notes after them.", "structure": {"cell": {"a": 8.399}, "sites": [["Ra", "8c", 0.25, 0.25, 0.25], ["Cd", "4a", 0, 0, 0], ["Ru", "4b", 0.5, 0.5, 0.5], ["O", "24e", 0.2708, 0, 0]], "relaxed_in": "r²SCAN", "starting_structure": "a guess, made by putting other elements into another crystal's structure, with its cell estimated from like compounds, by learned potentials and a fit to DFT's volumes"}, "values": {"plasma_frequency_eV": 0.91, "rms_fermi_velocity_1e5_m_per_s": 1.09, "resistivity_times_mean_free_path_1e-16_ohm_m2": 68.4}, "ground_state": {"method": "r²SCAN", "program": "dft", "energy_above_hull_meV_per_atom": 0, "magnetic_order": "antiferromagnetic", "kind_of_order_is_decided_in_this_method": false}, "notes_on_the_results": {"notes": ["On their own k-mesh, these sums have 0.40 states per eV and atom at the Fermi level.", "A plasma frequency under 0.2 eV may be mostly the k-mesh's noise.", "The remaining notes are on the crystal's structure and ground state.", "The crystal's relaxation began in space group C2/m with 10 atoms in the primitive cell, and ended within 0.03 Å of the higher symmetry of space group Fm-3m.", "The magnetic order is undecided, since the lowest states are too close to rank with confidence."]}, "run_times": {"this_property": ["r²SCAN single point with band energies, 5 runs (20 atoms, 288 k-points, spin-polarised): from 50 s (bands at 78 k-points) to 3.6 min (bands at 320 k-points) on 16 vCPUs, summing to 10 min.", "BoltzTraP2, band interpolation and Boltzmann transport, 3 runs (20 atoms, 6 bands): from 3 s (78 irreducible k-points) to 4 s (554 irreducible k-points) on 4 vCPUs (Intel Xeon), summing to 10 s.", "Together these used 2.7 vCPU-hours."]}}